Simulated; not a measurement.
{"title": "Ordered monolayers of R–OH (R = dodecyl) on bare Ta(110)", "method": "Plane-wave PAW DFT in VASP 6.6.1, at 0 K with no vibrations. rev-vdW-DF2 relaxed the structures, and r²SCAN+rVV10, optB88-vdW and BEEF-vdW are single points on those. The three vdW-DFs use VASP's recommended PAW datasets at 500 eV, and r²SCAN+rVV10 harder ones at 600 eV. The single points have real-space projectors, a dipole correction and on a metal a finer mesh of k-points than the relaxations. Smearing is Gaussian, of 0.15 eV on a metal and otherwise 0.03, and energies are extrapolated to none. At each density, rigid molecules with extended chains were packed from random starts, the learned potential PET-MAD-S with D3 relaxed and varied the best of those, and DFT relaxed the lowest few. The free molecule is the lowest of up to four conformers, with its chain extended.", "known_errors": "This kind of calculation missed our marks against measured monolayers, each of which was compared at its measured density, or else at the one with the lowest energy per molecule. For 33 layers the change of work function was off by 0.5 to 0.6 eV (69 to 87%, by the functional), mostly too negative, which is about as poor as guessing one value. Only 8 of those were measured from a clean face, and there rev-vdW-DF2 was off by 0.4 eV (56%). The tilts of 22 were off by 23° (109%), mostly too large. The thicknesses of 13 were off by 18%, and the densities of 18 by 19%, both mostly too small. The energies are unchecked. A second, harder search of 55 random layers found a packing over 0.1 eV lower for 3 of them, by up to 0.3 eV (16%). It moved their changes of work function, which depend strongly on the packing, by about 0.14 eV (12%) on average, and by up to 1.6 eV. Finer k-points moved 16 layers' energies by at most 0.02 eV (0.3% on average). The layer is a perfect crystal with at most three molecules in its cell, on a flat face. So small a cell can space the heads unevenly, which overstates a layer's crowding. A real layer has disordered chains, domains and pinholes, and may rebuild the face, as thiolates do on Cu, Ag and Au by binding adatoms. The search started from the stated form of the head, with acidic protons free to move, so another form may be lower. No barrier to forming the layer, or to its falling apart, was calculated. The energies leave out the entropy that a gas loses on binding, and any solvent, so they don't by themselves say which density forms. ", "face": {"name": "bare Ta(110)", "made": "The slab was cut from the bulk crystal, with 4 atomic layers. The lowest 2 are held at the bulk's places. It keeps the lattice constants of r²SCAN+rVV10, and was relaxed again in each layer's own cell."}, "molecule": {"formula": "C₁₂H₂₆O", "smiles": "OCCCCCCCCCCCC", "R": "dodecyl"}, "equation": "R–OH → RO* + ½ H₂", "notation": "* marks what is on the face, and a negative energy is downhill from the clean face and the gas. A tilt is from the face's normal, and the thickness runs from the clean face's highest atom to each molecule's highest, both other than H, and is averaged over the cell's molecules. The change of work function is that of the vacuum level over the face, against that under the slab.", "layers": [{"molecules_per_nm²": 5.21, "area_per_molecule_Å²": 19.2, "molecules_in_the_cell": 2, "k_points": "5×9", "energy_of_the_equation_per_molecule_eV": {"rev-vdW-DF2": -3.03, "r²SCAN+rVV10": -3.24, "optB88-vdW": -3.48, "BEEF-vdW": -2.54}, "energy_per_area_in_rev-vdW-DF2_eV_per_nm²": -15.8, "change_of_work_function_eV": {"rev-vdW-DF2": -2.54, "r²SCAN+rVV10": -2.72, "optB88-vdW": -2.51, "BEEF-vdW": -2.51}, "work_function_of_the_clean_slab_eV": {"rev-vdW-DF2": 5.02, "r²SCAN+rVV10": 5.0, "optB88-vdW": 4.99, "BEEF-vdW": 5.01}, "tilt_of_each_tail_degrees": [24, 24], "thickness_Å": 15.5, "gauche_bonds_within_the_cell's_tails": 0, "each_molecule's_bonds_to_the_face_Å": ["O–Ta 2.22, O–Ta 2.22, O–Ta 2.24", "O–Ta 2.21, O–Ta 2.25, O–Ta 2.26"], "packings_relaxed_with_the_potential": 80, "DFT's_other_packings_above_it_eV_per_molecule": [0.03, 0.05]}, {"molecules_per_nm²": 4.35, "area_per_molecule_Å²": 23.0, "molecules_in_the_cell": 1, "k_points": "8×10", "energy_of_the_equation_per_molecule_eV": {"rev-vdW-DF2": -3.13, "r²SCAN+rVV10": -3.32, "optB88-vdW": -3.54, "BEEF-vdW": -2.73}, "energy_per_area_in_rev-vdW-DF2_eV_per_nm²": -13.6, "change_of_work_function_eV": {"rev-vdW-DF2": -2.3, "r²SCAN+rVV10": -2.46, "optB88-vdW": -2.28, "BEEF-vdW": -2.26}, "work_function_of_the_clean_slab_eV": {"rev-vdW-DF2": 4.98, "r²SCAN+rVV10": 5.01, "optB88-vdW": 4.99, "BEEF-vdW": 5.01}, "tilt_of_each_tail_degrees": [37], "thickness_Å": 13.7, "gauche_bonds_within_the_cell's_tails": 0, "each_molecule's_bonds_to_the_face_Å": ["O–Ta 2.21, O–Ta 2.22, O–Ta 2.24"], "packings_relaxed_with_the_potential": 58, "DFT's_other_packings_above_it_eV_per_molecule": [0.03, 0.17]}, {"molecules_per_nm²": 3.72, "area_per_molecule_Å²": 26.8, "molecules_in_the_cell": 2, "k_points": "6×6", "energy_of_the_equation_per_molecule_eV": {"rev-vdW-DF2": -3.16, "r²SCAN+rVV10": -3.39, "optB88-vdW": -3.58, "BEEF-vdW": -2.62}, "energy_per_area_in_rev-vdW-DF2_eV_per_nm²": -11.8, "change_of_work_function_eV": {"rev-vdW-DF2": -2.1, "r²SCAN+rVV10": -2.26, "optB88-vdW": -2.08, "BEEF-vdW": -2.06}, "work_function_of_the_clean_slab_eV": {"rev-vdW-DF2": 5.02, "r²SCAN+rVV10": 5.02, "optB88-vdW": 5.0, "BEEF-vdW": 5.02}, "tilt_of_each_tail_degrees": [51, 50], "thickness_Å": 11.5, "gauche_bonds_within_the_cell's_tails": 0, "each_molecule's_bonds_to_the_face_Å": ["O–Ta 2.21, O–Ta 2.24, O–Ta 2.25", "O–Ta 2.21, O–Ta 2.24, O–Ta 2.26"], "packings_relaxed_with_the_potential": 78, "DFT's_other_packings_above_it_eV_per_molecule": [0.03, 0.04]}], "between_the_densities": {"molecules_per_nm²_with_the_lowest_energy_per_molecule": {"rev-vdW-DF2": 3.72, "r²SCAN+rVV10": 3.72, "optB88-vdW": 3.72, "BEEF-vdW": 4.35}, "one_density_is_within_0.05_eV_of_the_lowest_in_every_method": false, "energy_of_each_added_molecule_eV": {"from 3.72 to 4.35 per nm²": {"rev-vdW-DF2": -2.9, "r²SCAN+rVV10": -2.9, "optB88-vdW": -3.3, "BEEF-vdW": -3.4}, "from 4.35 to 5.21 per nm²": {"rev-vdW-DF2": -2.6, "r²SCAN+rVV10": -2.8, "optB88-vdW": -3.1, "BEEF-vdW": -1.6}}, "note": "An added molecule's energy is a small difference between two layers, which magnifies their errors several times."}, "structure_of_one_layer": {"molecules_per_nm²": 4.35, "cell_Å": [[4.754, 2.689, 0.0], [-3.803, 2.689, 0.0], [0.0, 0.0, 42.0]], "atoms_Å": ["Ta 0.95 1.34 1.00 held", "Ta 1.90 2.69 3.33 held", "Ta -1.88 1.34 5.64", "Ta -0.91 2.66 7.89", "Ta 0.00 4.03 1.00 held", "Ta 0.00 0.00 3.33 held", "Ta 0.98 1.33 5.68", "Ta 1.96 2.69 7.95", "Ta -1.90 1.34 1.00 held", "Ta -0.95 2.69 3.33 held", "Ta 0.02 4.01 5.64", "Ta 0.02 -0.05 7.93", "O 1.45 0.98 9.28", "C 1.43 0.83 10.73", "C 2.73 1.33 11.35", "C 2.85 0.95 12.83", "C 4.18 1.41 13.44", "C 4.37 0.96 14.88", "C 5.71 1.39 15.48", "C 5.91 0.91 16.92", "C 7.24 1.35 17.53", "C 7.44 0.87 18.97", "C 8.75 1.33 19.59", "C 8.95 0.85 21.03", "C 10.26 1.34 21.65", "H 1.29 -0.25 10.93", "H 0.55 1.38 11.11", "H 2.81 2.42 11.22", "H 3.57 0.90 10.78", "H 2.77 -0.16 12.93", "H 2.01 1.37 13.41", "H 5.01 1.02 12.82", "H 4.24 2.51 13.38", "H 4.29 -0.15 14.93", "H 3.54 1.34 15.51", "H 5.79 2.50 15.45", "H 6.54 1.01 14.85", "H 5.08 1.29 17.55", "H 5.83 -0.19 16.95", "H 8.08 0.98 16.90", "H 7.31 2.46 17.50", "H 7.38 -0.24 18.99", "H 6.59 1.22 19.59", "H 8.81 2.43 19.56", "H 9.60 0.97 18.97", "H 8.09 1.19 21.64", "H 8.91 -0.26 21.05", "H 11.12 1.00 21.06", "H 10.39 0.97 22.68", "H 10.29 2.44 21.68"]}, "run_times": ["rev-vdW-DF2 relaxation of a molecule in VASP, with the learned potential PET-MAD-S choosing the steps, 2 runs (39 atoms): 307 to 348 s each on 32 vCPUs (AMD EPYC).", "single points of a molecule in VASP, in rev-vdW-DF2, optB88-vdW, BEEF-vdW (39 atoms): 486 s on 32 vCPUs (AMD EPYC).", "single points of a molecule in VASP, in r²SCAN+rVV10 (39 atoms): 448 s on 32 vCPUs (AMD EPYC).", "rev-vdW-DF2 relaxation of a molecule in VASP, with the learned potential PET-MAD-S choosing the steps (2 atoms): 160 s on 8 vCPUs (AMD EPYC).", "single points of a molecule in VASP, in rev-vdW-DF2, optB88-vdW, BEEF-vdW (2 atoms): 206 s on 8 vCPUs (AMD EPYC).", "single points of a molecule in VASP, in r²SCAN+rVV10 (2 atoms): 183 s on 8 vCPUs (AMD EPYC).", "search over packings with the learned potential PET-MAD-S and D3, 2 runs (96 to 104 atoms): 404 to 439 s each on 32 vCPUs (AMD EPYC).", "rev-vdW-DF2 relaxation in VASP, with the learned potential PET-MAD-S choosing the steps, 6 runs (96 to 104 atoms): 1,055 to 3,540 s each on 32 vCPUs (AMD EPYC, Intel Xeon).", "rev-vdW-DF2 relaxation in VASP, with the learned potential PET-MAD-S choosing the steps, 12 runs (12 to 50 atoms): 560 to 2,701 s each on 16 vCPUs (AMD EPYC, Intel Xeon).", "single points in VASP, in rev-vdW-DF2, optB88-vdW, BEEF-vdW, 5 runs (96 to 104 atoms): 2,525 to 4,130 s each on 32 vCPUs (AMD EPYC, Intel Xeon).", "single points in VASP, in rev-vdW-DF2, optB88-vdW, BEEF-vdW, 7 runs (12 to 50 atoms): 1,809 to 4,539 s each on 16 vCPUs (AMD EPYC, Intel Xeon).", "single points in VASP, in r²SCAN+rVV10, 6 runs (12 to 104 atoms): 2,638 to 7,485 s each on 32 vCPUs (AMD EPYC, Intel Xeon).", "single points in VASP, in rev-vdW-DF2, with spin, 2 runs (96 to 104 atoms): 1,415 to 1,802 s each on 32 vCPUs (AMD EPYC, Intel Xeon).", "search over packings with the learned potential PET-MAD-S and D3 (50 atoms): 158 s on 16 vCPUs (Intel Xeon).", "single points in VASP, in rev-vdW-DF2, with spin (50 atoms): 1,112 s on 16 vCPUs (Intel Xeon)."]}